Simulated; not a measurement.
{"material": "I-42d AgGaS₂(101) on C2/c Li₃TaO₄(001)", "family": "junctions of semiconductors and insulators", "design": {"substrate": "Li3TaO4", "film": "AgGaS2", "fit": 1}, "method": "One abrupt interface between two stoichiometric slabs in vacuum, at 0 K, with the film strained to the substrate. Indices are on the axes of each space group's standard setting. Each crystal was relaxed beforehand in r²SCAN+rVV10 in VASP. The learned potential PET-MAD ranked its faces and endings, and with D3 chose the arrangement, and but for magnetic metals and some other magnets set the film's thinning and inner displacements and each slab's far face, which DFT holds as they are. r²SCAN+rVV10 in our DFT code (PAW, 480 eV, dipole correction) relaxed up to 6 Å on each side of the interface, and the same atoms of each slab alone, for up to three pairs of endings. The values are those of the pair with the highest work of separation less the cost of its two cuts, which is the potential's less what the bare slabs gain in DFT. Band edges are those of the unstrained bulk crystals in HSE06, plus any spin–orbit shift from r²SCAN in VASP, lined up by the atoms' potentials in each slab's middle, and followed to the interface along any field there.", "check_against_measurements": {"summary": "The valence offsets were compared with published measurements on 103 pairs, whatever face was measured, and the conduction offsets on 40, many of them derived from measured gaps. They were 0.91 and 0.93 eV off (root mean square). Half of the valence offsets were within 0.38 eV, but 19 missed by over 1 eV, and the worst by 3.9 eV. Sorted afterwards, those with a face that is said to be made neutral by a partly filled plane, or with a warning of a field, did no better than predicting no change, and those with a gap of over 6 eV were about 1.2 eV off. The work and the dipole are unchecked. About a fifth of the library was added after this comparison: most of its magnets, ordered alloys and semimetals, every crystal of over 24 atoms, and those with Pr, Nd or a noble gas.", "properties": {"valence offset": {"bar": "missed, with a mean error in a change of 0.92 eV, against a bar of 0.35 and 1.76 for predicting no change", "least_change_taken_as_resolved": "0.95 eV"}, "conduction offset": {"bar": "missed, with a mean error in a change of 0.70 eV, against a bar of 0.35 and 1.42 for predicting no change", "least_change_taken_as_resolved": "0.95 eV"}}}, "known_limit": "Our DFT code often warns that a k-mesh, which is shifted off Γ, lacks the crystal's symmetry. For 107 bulk crystals with that warning, the HSE06 gaps were within 0.1 eV of VASP's. Its effect on the slabs is untested.", "warnings": ["Only those faces of Li₃TaO₄ that have small cells were tried, so it may have one of lower energy.", "Nothing tests how far the two crystals would react in time, or whether this interface could be grown. Other faces, endings or oxygen contents can give very different values."], "substrate": {"formula": "Li3TaO4", "space_group": "C2/c", "lattice_lengths_A": [8.431, 8.459, 9.246], "face": "(001)", "cells_in_the_ending": 1, "outer_planes_before_relaxing": "Li₃TaO₄, Li₃TaO₄ at 2.1 Å", "on_the_relaxed_bare_face": "each element's outermost atom lies at a depth of 0.0 Å for O, 0.2 Å for Li and 0.5 Å for Ta", "hse06_gap_eV": 6.16, "r2scan_rvv10_gap_without_spin_orbit_coupling_eV": 5.12, "spin_orbit_coupling_included": true, "bare_ionisation_energy_eV": 7.67, "bare_electron_affinity_eV": 1.51}, "film": {"formula": "AgGaS2", "space_group": "I-42d", "lattice_lengths_A": [5.735, 5.735, 10.313], "face": "(101)", "cells_in_the_ending": 1, "outer_planes_before_relaxing": "S, Ga at 0.4 Å, S at 1.1 Å, Ga at 1.7 Å", "on_the_relaxed_bare_face": "each element's outermost atom lies at a depth of 0.0 Å for S, 1.0 Å for Ga and 2.7 Å for Ag", "note": "The lattice lengths are the unstrained crystal's, and the bare levels the strained film's.", "hse06_gap_eV": 2.27, "r2scan_rvv10_gap_without_spin_orbit_coupling_eV": 1.56, "spin_orbit_coupling_included": true, "bare_ionisation_energy_eV": 6.61, "bare_electron_affinity_eV": 4.34}, "fit": "2 cells of AgGaS₂(101) on 2 of Li₃TaO₄(001), with [010] along [1-10], in 71.3 Å² and 240 atoms; the film is strained by +4.1% and +1.2% in the plane and −3.1% along its normal", "values": {"valence_offset_eV": 2.74, "conduction_offset_eV": -1.14, "work_of_separation_J_per_m2": 0.74, "shortest_distance_across_A": 1.89, "interface_dipole_eV": 1.68, "alignment": "straddling (type I), with the lower conduction edge in AgGaS₂ and the higher valence edge in AgGaS₂"}, "standard_errors": {"work_of_separation_J_per_m2": 0.01, "valence_offset_eV": 0.07, "conduction_offset_eV": 0.07, "interface_dipole_eV": 0.07}, "definitions": {"valence_offset_eV": "The film's valence edge less the substrate's.", "conduction_offset_eV": "The film's conduction edge less the substrate's.", "work_of_separation_J_per_m2": "The energy to part the interface into two relaxed slabs, with the film still strained.", "shortest_distance_across_A": "The shortest distance between an atom of the substrate and one of the film.", "interface_dipole_eV": "How far joining raises the film's levels against the substrate's, from where a common vacuum level puts them.", "standard_errors": "Rough allowances for tied endings, a field in a slab, charge in r²SCAN's bands or a semimetal's gap on the k-mesh. They aren't statistical, and leave out the method's own error."}, "search": ["the learned potential PET-MAD, with D3's dispersion, relaxed 64 placings of 4 pairs of endings, and has a work of separation of 0.77 J/m² for this one", "Li₃TaO₄ ends, before relaxing and in one cell of its face, in Li₃TaO₄, Li₃TaO₄ at 2.1 Å", "AgGaS₂ ends, before relaxing and in one cell of its face, in S, Ga at 0.4 Å, S at 1.1 Å, Ga at 1.7 Å"], "other_endings": ["in the same DFT with Li₃TaO₄ ending in Li₃TaO₄, Li₃TaO₄ at 2.2 Å, which ranks 0.02 J/m² behind: valence offset +2.87 eV, conduction offset −1.01 eV, dipole +1.83 eV and work of separation 0.72 J/m², with a bare ionisation energy of 7.65 eV for Li₃TaO₄ and Ga–O nearest across (its joined cell's furthest atom, of O, moved 0.95 Å)", "in the same DFT with Li₃TaO₄ ending in Li₃TaO₄, Li₃TaO₄ at 2.2 Å and AgGaS₂ ending in Ag, S at 0.6 Å, Ag at 1.3 Å, S at 2.1 Å, which ranks 0.29 J/m² behind: valence offset +1.70 eV, conduction offset −2.18 eV, dipole +0.33 eV and work of separation 0.44 J/m², with a bare ionisation energy of 7.65 eV for Li₃TaO₄, a bare ionisation energy of 6.28 eV for AgGaS₂ and Ag–O nearest across (its joined cell's furthest atom, of Ag, moved 0.82 Å)", "another pair of endings ties with the first, in this ranking or in the potential's alone, so its values could have come first"], "bonding": "shortest distance across 1.89 Å (Ga–O, the film's atom first); contacts within 1.17 times their covalent radii and 0.7 Å of both atoms' shortest: Ga–O 2.8 per nm² at 1.89–1.95 Å, S–Li 4.2 per nm² at 2.45–2.72 Å, S–Ta 1.4 per nm² at 2.54 Å", "structure": {"cell_A": [[5.971, 0.0, 0.0], [-0.04, 11.943, 0.0], [0.0, 0.0, 57.6]], "symbols": "O Li O Ta Li O O Li Li O O Li Ta O Li O O Li O Ta Li O O Li Li O O Li Ta O Li O O Li O Ta Li O O Li Li O O Li Ta O Li O O Li O Ta Li O O Li Li O O Li Ta O Li O O Li O Ta Li O O Li Li O O Li Ta O Li O O Li O Ta Li O O Li Li O O Li Ta O Li O O Li O Ta Li O O Li Li O O Li Ta O Li O O Li O Ta Li O O Li Li O O Li Ta O Li O O Li O Ta Li O O Li Li O O Li Ta O Li O O Li O Ta Li O O Li Li O O Li Ta O Li O Ag S Ag S Ga S Ga S Ag S Ag S Ga S Ga S Ag S Ag S Ga S Ga S Ag S Ag S Ga S Ga S Ag S Ag S Ga S Ga S Ag S Ag S Ga S Ga S Ag S Ag S Ga S Ga S Ag S Ag S Ga S Ga S Ag S Ag S Ga S Ga S Ag S Ag S Ga S Ga S", "substrate_atoms": 160, "positions_from_the_learned_potential_A": [[0.97, 1.98, 6.8], [5.23, 0.83, 6.93], [3.63, 5.46, 6.73], [2.15, 0.55, 7.22], [5.08, 4.14, 7.03], [0.8, 5.2, 7.16], [3.64, 2.21, 7.24], [2.08, 3.59, 7.02], [0.75, 2.28, 9.05], [2.33, 0.77, 9.1], [5.16, 3.73, 9.1], [0.45, 5.23, 9.18], [3.95, 2.31, 9.14], [5.18, 0.87, 9.22], [3.83, 5.28, 9.35], [2.32, 3.64, 9.27], [3.62, 2.33, 11.13], [2.15, 0.76, 11.17], [0.79, 5.15, 11.18], [2.03, 3.72, 11.23], [5.47, 0.77, 11.23], [0.8, 2.31, 11.3], [3.64, 5.14, 11.33], [5.2, 3.74, 11.34], [3.72, 2.26, 13.19], [2.32, 3.82, 13.2], [5.16, 0.69, 13.24], [0.75, 1.99, 13.29], [3.72, 5.43, 13.29], [2.31, 0.7, 13.34], [0.73, 5.32, 13.37], [5.14, 3.84, 13.38], [3.8, 5.13, 15.26], [2.24, 3.65, 15.26], [0.67, 2.3, 15.3], [5.22, 3.53, 15.35], [2.23, 1.01, 15.35], [3.79, 2.3, 15.4], [0.64, 5.15, 15.44], [5.23, 0.73, 15.45], [3.73, 5.22, 17.31], [5.3, 3.83, 17.31], [2.18, 0.68, 17.35], [3.47, 2.25, 17.4], [0.94, 5.23, 17.41], [2.18, 3.81, 17.46], [0.83, 2.24, 17.49], [5.33, 0.67, 17.5], [0.63, 5.31, 19.37], [5.13, 3.74, 19.38], [3.78, 2.17, 19.41], [5.02, 0.75, 19.46], [2.48, 3.73, 19.47], [3.77, 5.29, 19.52], [0.66, 2.15, 19.56], [2.22, 0.76, 19.56], [0.72, 5.23, 21.38], [5.33, 0.83, 21.43], [2.16, 3.68, 21.45], [3.67, 5.0, 21.51], [0.74, 2.44, 21.52], [5.28, 3.68, 21.57], [3.72, 2.34, 21.58], [2.18, 0.87, 21.63], [0.83, 2.16, 23.49], [5.23, 0.75, 23.63], [3.61, 5.3, 23.49], [2.24, 0.55, 23.58], [5.12, 4.0, 23.46], [0.75, 5.25, 23.71], [3.68, 2.21, 23.74], [2.22, 3.7, 23.77], [0.76, 2.28, 25.7], [2.3, 0.82, 25.55], [5.17, 3.58, 26.33], [0.49, 5.28, 25.83], [3.76, 2.23, 25.72], [5.15, 0.88, 25.61], [3.52, 5.27, 26.03], [2.41, 3.61, 25.76], [0.95, 7.95, 6.8], [5.21, 6.8, 6.93], [3.61, 11.44, 6.73], [2.13, 6.52, 7.22], [5.06, 10.11, 7.03], [0.78, 11.17, 7.16], [3.62, 8.18, 7.24], [2.06, 9.56, 7.02], [0.73, 8.25, 9.05], [2.31, 6.74, 9.1], [5.14, 9.7, 9.1], [0.43, 11.2, 9.18], [3.93, 8.28, 9.14], [5.16, 6.84, 9.22], [3.81, 11.26, 9.35], [2.3, 9.61, 9.27], [3.6, 8.31, 11.13], [2.13, 6.73, 11.17], [0.77, 11.12, 11.18], [2.01, 9.7, 11.23], [5.45, 6.74, 11.23], [0.78, 8.28, 11.3], [3.62, 11.11, 11.33], [5.18, 9.71, 11.34], [3.7, 8.23, 13.19], [2.3, 9.79, 13.2], [5.14, 6.66, 13.24], [0.73, 7.96, 13.29], [3.7, 11.4, 13.29], [2.29, 6.67, 13.34], [0.71, 11.29, 13.37], [5.12, 9.81, 13.38], [3.78, 11.1, 15.26], [2.22, 9.62, 15.26], [0.65, 8.27, 15.3], [5.2, 9.5, 15.35], [2.21, 6.98, 15.35], [3.77, 8.27, 15.4], [0.62, 11.12, 15.44], [5.21, 6.71, 15.45], [3.71, 11.19, 17.31], [5.28, 9.8, 17.31], [2.16, 6.66, 17.35], [3.45, 8.22, 17.4], [0.92, 11.2, 17.41], [2.16, 9.78, 17.46], [0.81, 8.21, 17.49], [5.31, 6.64, 17.5], [0.61, 11.28, 19.37], [5.11, 9.71, 19.38], [3.76, 8.14, 19.41], [5.0, 6.72, 19.46], [2.46, 9.7, 19.47], [3.75, 11.26, 19.52], [0.64, 8.12, 19.56], [2.2, 6.73, 19.56], [0.68, 11.22, 21.41], [5.29, 6.8, 21.43], [2.14, 9.64, 21.46], [3.74, 10.97, 21.52], [0.71, 8.4, 21.52], [5.27, 9.65, 21.58], [3.69, 8.29, 21.57], [2.12, 6.81, 21.63], [0.81, 8.11, 23.48], [5.18, 6.57, 23.54], [3.61, 11.25, 23.53], [2.15, 6.48, 23.6], [5.24, 10.03, 23.59], [0.82, 11.24, 23.65], [3.57, 8.24, 23.68], [2.24, 9.73, 23.42], [0.73, 8.16, 25.68], [2.3, 6.86, 25.51], [5.22, 9.63, 25.52], [0.42, 11.39, 25.8], [3.94, 8.25, 25.55], [5.04, 6.76, 25.64], [3.85, 11.21, 25.84], [2.69, 9.42, 26.54], [1.75, 7.04, 50.43], [5.86, 5.68, 50.87], [4.55, 10.29, 49.6], [3.5, 8.0, 49.19], [4.97, 6.19, 48.89], [0.68, 10.34, 48.24], [1.87, 8.48, 47.6], [0.39, 6.8, 47.13], [4.86, 10.8, 46.47], [3.14, 9.03, 45.78], [4.81, 7.2, 45.12], [0.38, 11.18, 44.4], [1.86, 9.48, 43.94], [0.65, 7.61, 43.35], [1.87, 5.76, 42.76], [3.36, 10.02, 42.29], [4.81, 8.04, 41.59], [3.15, 6.21, 40.92], [1.81, 10.35, 40.26], [0.38, 8.36, 39.55], [1.87, 6.66, 39.09], [3.63, 10.76, 38.49], [4.85, 8.91, 37.91], [3.37, 7.2, 37.44], [1.81, 11.19, 36.73], [0.15, 9.36, 36.07], [1.82, 7.53, 35.41], [3.36, 11.51, 34.69], [4.84, 9.81, 34.23], [3.64, 7.94, 33.64], [4.86, 6.09, 33.05], [0.36, 10.39, 32.56], [1.85, 8.42, 31.84], [0.16, 6.6, 31.27], [5.02, 11.0, 30.41], [3.5, 8.97, 29.92], [4.9, 7.21, 29.45], [0.71, 11.31, 28.49], [1.95, 9.38, 28.28], [0.61, 7.6, 28.04], [4.75, 1.07, 50.43], [2.86, 11.65, 50.87], [1.59, 4.32, 49.6], [0.54, 2.03, 49.19], [2.0, 0.22, 48.89], [3.68, 4.37, 48.24], [4.88, 2.51, 47.6], [3.39, 0.82, 47.13], [1.89, 4.83, 46.47], [0.17, 3.06, 45.78], [1.84, 1.23, 45.12], [3.38, 5.21, 44.4], [4.86, 3.51, 43.94], [3.66, 1.64, 43.35], [4.84, 11.73, 42.76], [0.4, 4.05, 42.29], [1.84, 2.07, 41.59], [0.18, 0.24, 40.92], [4.81, 4.38, 40.26], [3.39, 2.39, 39.55], [4.87, 0.68, 39.09], [0.66, 4.79, 38.49], [1.88, 2.94, 37.91], [0.41, 1.23, 37.44], [4.82, 5.22, 36.73], [3.16, 3.39, 36.07], [4.82, 1.56, 35.41], [0.39, 5.54, 34.69], [1.88, 3.84, 34.23], [0.67, 1.97, 33.64], [1.89, 0.12, 33.05], [3.41, 4.37, 32.58], [4.92, 2.39, 31.74], [3.11, 0.63, 31.22], [2.04, 5.01, 30.51], [0.56, 3.03, 29.76], [1.84, 1.16, 29.38], [3.68, 5.43, 28.62], [4.9, 3.56, 28.25], [3.7, 1.6, 28.17]], "relaxed_positions_A": [[0.97, 1.98, 6.8], [5.23, 0.83, 6.93], [3.63, 5.46, 6.73], [2.15, 0.55, 7.22], [5.08, 4.14, 7.03], [0.8, 5.2, 7.16], [3.64, 2.21, 7.24], [2.08, 3.59, 7.02], [0.75, 2.28, 9.05], [2.33, 0.77, 9.1], [5.16, 3.73, 9.1], [0.45, 5.23, 9.18], [3.95, 2.31, 9.14], [5.18, 0.87, 9.22], [3.83, 5.28, 9.35], [2.32, 3.64, 9.27], [3.62, 2.33, 11.13], [2.15, 0.76, 11.17], [0.79, 5.15, 11.18], [2.03, 3.72, 11.23], [5.47, 0.77, 11.23], [0.8, 2.31, 11.3], [3.64, 5.14, 11.33], [5.2, 3.74, 11.34], [3.72, 2.26, 13.19], [2.32, 3.82, 13.2], [5.16, 0.69, 13.24], [0.75, 1.99, 13.29], [3.72, 5.43, 13.29], [2.31, 0.7, 13.34], [0.73, 5.32, 13.37], [5.14, 3.84, 13.38], [3.8, 5.13, 15.26], [2.24, 3.65, 15.26], [0.67, 2.3, 15.3], [5.22, 3.53, 15.35], [2.23, 1.01, 15.35], [3.79, 2.3, 15.4], [0.64, 5.15, 15.44], [5.23, 0.73, 15.45], [3.73, 5.22, 17.31], [5.3, 3.83, 17.31], [2.18, 0.68, 17.35], [3.47, 2.25, 17.4], [0.94, 5.23, 17.41], [2.18, 3.81, 17.46], [0.83, 2.24, 17.49], [5.33, 0.67, 17.5], [0.63, 5.31, 19.37], [5.13, 3.74, 19.38], [3.78, 2.17, 19.41], [5.02, 0.75, 19.46], [2.48, 3.73, 19.47], [3.77, 5.29, 19.52], [0.66, 2.15, 19.56], [2.22, 0.76, 19.56], [0.72, 5.23, 21.4], [5.32, 0.83, 21.42], [2.15, 3.68, 21.45], [3.67, 5.01, 21.51], [0.74, 2.44, 21.53], [5.28, 3.68, 21.57], [3.72, 2.33, 21.59], [2.18, 0.87, 21.63], [0.83, 2.16, 23.49], [5.23, 0.74, 23.64], [3.61, 5.3, 23.5], [2.25, 0.55, 23.6], [5.12, 4.0, 23.47], [0.75, 5.25, 23.7], [3.68, 2.2, 23.75], [2.23, 3.69, 23.78], [0.76, 2.28, 25.72], [2.3, 0.81, 25.56], [5.16, 3.56, 26.38], [0.48, 5.3, 25.86], [3.76, 2.24, 25.74], [5.15, 0.87, 25.61], [3.51, 5.28, 26.06], [2.41, 3.6, 25.76], [0.95, 7.95, 6.8], [5.21, 6.8, 6.93], [3.61, 11.44, 6.73], [2.13, 6.52, 7.22], [5.06, 10.11, 7.03], [0.78, 11.17, 7.16], [3.62, 8.18, 7.24], [2.06, 9.56, 7.02], [0.73, 8.25, 9.05], [2.31, 6.74, 9.1], [5.14, 9.7, 9.1], [0.43, 11.2, 9.18], [3.93, 8.28, 9.14], [5.16, 6.84, 9.22], [3.81, 11.26, 9.35], [2.3, 9.61, 9.27], [3.6, 8.31, 11.13], [2.13, 6.73, 11.17], [0.77, 11.12, 11.18], [2.01, 9.7, 11.23], [5.45, 6.74, 11.23], [0.78, 8.28, 11.3], [3.62, 11.11, 11.33], [5.18, 9.71, 11.34], [3.7, 8.23, 13.19], [2.3, 9.79, 13.2], [5.14, 6.66, 13.24], [0.73, 7.96, 13.29], [3.7, 11.4, 13.29], [2.29, 6.67, 13.34], [0.71, 11.29, 13.37], [5.12, 9.81, 13.38], [3.78, 11.1, 15.26], [2.22, 9.62, 15.26], [0.65, 8.27, 15.3], [5.2, 9.5, 15.35], [2.21, 6.98, 15.35], [3.77, 8.27, 15.4], [0.62, 11.12, 15.44], [5.21, 6.71, 15.45], [3.71, 11.19, 17.31], [5.28, 9.8, 17.31], [2.16, 6.66, 17.35], [3.45, 8.22, 17.4], [0.92, 11.2, 17.41], [2.16, 9.78, 17.46], [0.81, 8.21, 17.49], [5.31, 6.64, 17.5], [0.61, 11.28, 19.37], [5.11, 9.71, 19.38], [3.76, 8.14, 19.41], [5.0, 6.72, 19.46], [2.46, 9.7, 19.47], [3.75, 11.26, 19.52], [0.64, 8.12, 19.56], [2.2, 6.73, 19.56], [0.7, 11.22, 21.43], [5.29, 6.8, 21.43], [2.14, 9.64, 21.46], [3.74, 10.97, 21.52], [0.71, 8.4, 21.53], [5.27, 9.65, 21.58], [3.7, 8.29, 21.59], [2.12, 6.81, 21.63], [0.8, 8.11, 23.48], [5.18, 6.58, 23.55], [3.61, 11.25, 23.52], [2.15, 6.48, 23.61], [5.24, 10.03, 23.6], [0.82, 11.24, 23.64], [3.57, 8.23, 23.69], [2.25, 9.74, 23.43], [0.74, 8.16, 25.69], [2.29, 6.85, 25.51], [5.22, 9.62, 25.53], [0.43, 11.4, 25.82], [3.94, 8.25, 25.56], [5.04, 6.76, 25.65], [3.86, 11.2, 25.94], [2.71, 9.39, 26.59], [1.75, 7.04, 50.48], [5.87, 5.67, 50.92], [4.55, 10.29, 49.64], [3.51, 7.99, 49.24], [4.97, 6.19, 48.94], [0.68, 10.33, 48.29], [1.88, 8.48, 47.64], [0.39, 6.79, 47.18], [4.86, 10.8, 46.52], [3.14, 9.02, 45.83], [4.81, 7.2, 45.16], [0.38, 11.17, 44.45], [1.86, 9.47, 43.99], [0.66, 7.61, 43.4], [1.87, 5.75, 42.81], [3.36, 10.02, 42.34], [4.81, 8.03, 41.63], [3.15, 6.2, 40.97], [1.81, 10.35, 40.31], [0.39, 8.35, 39.59], [1.87, 6.65, 39.13], [3.63, 10.76, 38.54], [4.85, 8.9, 37.95], [3.37, 7.2, 37.49], [1.82, 11.19, 36.78], [0.15, 9.36, 36.12], [1.82, 7.53, 35.45], [3.36, 11.5, 34.74], [4.85, 9.8, 34.28], [3.64, 7.94, 33.69], [4.86, 6.08, 33.1], [0.36, 10.39, 32.6], [1.86, 8.4, 31.89], [0.16, 6.59, 31.31], [5.02, 11.0, 30.46], [3.5, 8.96, 29.96], [4.91, 7.2, 29.49], [0.71, 11.3, 28.52], [1.96, 9.36, 28.33], [0.61, 7.58, 28.07], [4.75, 1.06, 50.48], [2.86, 11.65, 50.92], [1.59, 4.32, 49.64], [0.54, 2.02, 49.24], [2.01, 0.21, 48.94], [3.69, 4.36, 48.29], [4.88, 2.51, 47.64], [3.4, 0.82, 47.18], [1.89, 4.83, 46.52], [0.17, 3.05, 45.83], [1.84, 1.22, 45.16], [3.38, 5.2, 44.45], [4.87, 3.5, 43.99], [3.66, 1.64, 43.4], [4.84, 11.72, 42.81], [0.4, 4.05, 42.34], [1.85, 2.06, 41.63], [0.18, 0.23, 40.97], [4.82, 4.38, 40.31], [3.39, 2.38, 39.59], [4.88, 0.68, 39.13], [0.66, 4.79, 38.54], [1.88, 2.93, 37.95], [0.41, 1.23, 37.49], [4.82, 5.21, 36.78], [3.16, 3.38, 36.12], [4.83, 1.56, 35.45], [0.4, 5.53, 34.74], [1.88, 3.83, 34.28], [0.67, 1.97, 33.69], [1.89, 0.11, 33.1], [3.41, 4.37, 32.62], [4.93, 2.39, 31.81], [3.11, 0.63, 31.26], [2.04, 5.02, 30.56], [0.55, 3.02, 29.81], [1.84, 1.14, 29.43], [3.68, 5.43, 28.65], [4.89, 3.54, 28.31], [3.7, 1.58, 28.19]], "largest_force_eV_per_A": 0.018}, "run_times": ["structure search with the learned potential PET-MAD and D3 (240 atoms): 775 s on 16 vCPUs (AMD EPYC).", "r²SCAN+rVV10 potentials and edges of a bulk crystal in our DFT code, 2 runs (8 to 32 atoms): 6 to 25 s each on 16 vCPUs (AMD EPYC).", "HSE06 band edges of a bulk crystal in our DFT code (32 atoms): 13 s on 60 vCPUs (AMD EPYC).", "HSE06 band edges of a bulk crystal in our DFT code (8 atoms): 11 s on 16 vCPUs (AMD EPYC).", "r²SCAN+rVV10 relaxation of a slab in our DFT code, 7 runs (80 to 240 atoms): 59 to 2,014 s each on 16 vCPUs (AMD EPYC, Intel Xeon).", "r²SCAN+rVV10 single point of a slab in our DFT code, 7 runs (80 to 240 atoms): 59 to 347 s each on 16 vCPUs (AMD EPYC)."]}